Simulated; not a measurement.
{"formula": "KAlPo2", "space_group": "I4/mcm", "property": "band gap", "method": {"name": "HSE06, without phonons or spin–orbit coupling, but for the values that name the coupling", "program": "dft", "known_error": "We have no test against measurement on compounds of Po or At, and in our tests on 56 of Tl, Pb or Bi, HSE06 without spin–orbit coupling missed the measured gap by 0.5 eV on average, and was usually too wide."}, "notes": ["HSE06's band edges were sought on its k-mesh, at points where the ground state's bands lie at or near their edges, and where its own levels pointed to a narrower gap. So a place that symmetry doesn't fix is usually taken from those bands, and is only rough.", "The change that spin–orbit coupling makes to the gap is from HSE06 made self-consistent with it.", "In our tests on 16 gaps under 4 eV, HSE06 with the coupling was 0.2 eV narrower than measured on average, and it can be 1 eV narrower in an ionic crystal.", "Coordinates of k are in the reciprocal axes of the conventional cell.", "The remaining notes are on the crystal's structure and ground state.", "Nearly all the compounds of Po from which the hull is built are copies of like elements' compounds, so a missing competing phase is likelier than usual."], "values": {"band_gap_eV": 1.89, "gap_type": "indirect", "valence_top_at": "near k = (0.25, 0.25, 0)", "conduction_bottom_at": "zone-boundary point k = (1, 0, 0)", "least_direct_gap_eV": 2.02, "least_direct_gap_at": "zone-boundary point k = (1, 0, 0)", "band_gap_with_spin_orbit_eV": 1.25, "least_direct_gap_with_spin_orbit_eV": 1.52}, "structure": {"cell": {"a": 8.757, "c": 7.111}, "sites": [["K", "4a", 0, 0, 0.25], ["Al", "4b", 0, 0.5, 0.25], ["Po", "8h", 0.1693, 0.6693, 0]], "relaxed_in": "r²SCAN+rVV10", "starting_structure": "a guess, made by putting other elements into another crystal's structure, with its cell estimated from like compounds, by learned potentials and a fit to DFT's volumes"}, "ground_state": {"method": "r²SCAN+rVV10", "program": "dft", "energy_above_hull_meV_per_atom": 0, "band_gap_eV": 1.63, "band_gap_with_spin_orbit_eV": 1.08, "magnetic_order": "none"}, "run_times": {"this_property": ["HSE06 single point with band energies, 2 runs (8 atoms): 7 s (3×3×3 k-mesh, bands at 2 k-points) and 49 s (45 k-points, bands at 5 k-points) on 16 vCPUs.", "HSE06+SOC single point with band energies (8 atoms, 3×3×3 k-mesh, bands at 2 k-points): 5.4 min on 16 vCPUs (Intel Xeon).", "Together these used 1.7 vCPU-hours."]}}